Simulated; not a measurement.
{"material": "Pm-3m FeNi₃(110) on P-4m2 InGaAs₂(112) [zincblende (110)]", "family": "metals on semiconductors and insulators", "design": {"substrate": "InGaAs2", "film": "FeNi3", "fit": 1}, "method": "One abrupt interface between two stoichiometric slabs in vacuum, at 0 K, with the film strained to the substrate. Indices are on the axes of each space group's standard setting. Each crystal was relaxed beforehand in r²SCAN+rVV10 in VASP. The learned potential PET-MAD ranked its faces and endings, and with D3 chose the arrangement, and but for magnetic metals and some other magnets set the film's thinning and inner displacements and each slab's far face, which DFT holds as they are. r²SCAN+rVV10 in our DFT code (PAW, 480 eV, dipole correction) relaxed up to 6 Å on each side of the interface, and the same atoms of each slab alone, for up to three pairs of endings. The values are those of the pair with the highest work of separation less the cost of its two cuts, which is the potential's less what the bare slabs gain in DFT. Band edges are those of the unstrained bulk crystals in HSE06, plus any spin–orbit shift from r²SCAN in VASP, lined up by the atoms' potentials in each slab's middle, and followed to the interface along any field there.", "check_against_measurements": {"summary": "The barriers were compared with published measurements on 249 pairs, whatever face was measured and with a pair's two barriers related by its measured gap, and were 0.45 eV off for electrons and 0.53 for holes (root mean square), with the largest misses on wide gaps. Their differences between two substrates under one metal beat predicting none, though for electrons only narrowly without the gaps of over 5 eV, but those between two metals on one substrate didn't: they were 0.44 eV off against 0.38, though 70% of those measured at 0.2 eV or more had the right sign. The works were compared with those of 62 pairs, mostly from liquid drops on ceramics or glass and then raised by 28% (the median by which the solid metals' calculated surface energies exceed their liquids' measured surface tensions), and were 0.76 J/m² too high on average, most of all on nitrides, SiC and diamond, and their differences were worse than predicting none (1.04 against 0.54 J/m²). The dipole is unchecked. Where two metals' barriers were calculated to differ by 0.65 eV or more, the measured difference was typically a third of that, so a ranking of metals is the calculation's, and may not hold in real contacts. The 25 electron barriers that were calculated at 0.6 eV or less, with 1.5 eV or more for holes, were 0.5 eV too low on average. About a fifth of the library was added after this comparison: most of its magnets, ordered alloys and semimetals, every crystal of over 24 atoms, and those with Pr, Nd or a noble gas. Eleven electron barriers with those metals, seven of them Cr's, were then 0.77 eV off, or 0.43 without Cr on BN, which was 2.2 eV too low. Three more were stopped unfinished.", "properties": {"electron barrier": {"bar": "missed, with an error in a change of substrate of 0.63 eV, against a bar of 0.40 and 1.31 for predicting no change", "least_change_taken_as_resolved": "0.65 eV"}, "hole barrier": {"bar": "missed, with an error in a change of substrate of 0.80 eV, against a bar of 0.40 and 1.71 for predicting no change", "least_change_taken_as_resolved": "0.8 eV"}}, "failed": {"a barrier's change between two metals on one substrate": "an error of 0.44 eV, against a bar of 0.40 and 0.38 for predicting no change", "work of separation": "an error in a change of 1.04 J/m², against a bar of 0.45 and 0.54 for predicting no change"}}, "known_limit": "Against measurements of liquid metals on crystals with a gap, this method's works of separation did worse than predicting no change. They are those of ideal, clean faces, and can be many times the measured ones, above all on diamond, SiC and nitrides.", "warnings": ["InGaAs₂ is a small ordered cell, which stands for a crystal whose mixed atoms are usually disordered. Its gap and band edges may differ from a random one's by a few tenths of an eV.", "Nothing tests how far the two crystals would react in time, or whether this interface could be grown. Other faces, endings or oxygen contents can give very different values."], "caution": "Some of these results are doubtful; see the notes after them.", "substrate": {"formula": "InGaAs2", "space_group": "P-4m2", "lattice_lengths_A": [4.129, 4.129, 5.929], "face": "(112)", "cells_in_the_ending": 1, "outer_planes_before_relaxing": "InGaAs₂, InGaAs₂ at 2.2 Å", "on_the_relaxed_bare_face": "each element's outermost atom lies at a depth of 0.0 Å for As, 0.7 Å for In and 0.8 Å for Ga", "hse06_gap_eV": 0.56, "r2scan_rvv10_gap_without_spin_orbit_coupling_eV": 0.33, "spin_orbit_coupling_included": true, "bare_ionisation_energy_eV": 5.05, "bare_electron_affinity_eV": 4.49}, "film": {"formula": "FeNi3", "space_group": "Pm-3m", "lattice_lengths_A": [3.505, 3.505, 3.505], "face": "(110)", "cells_in_the_ending": 1, "outer_planes_before_relaxing": "Ni₂, FeNi at 1.2 Å, Ni₂ at 2.5 Å", "on_the_relaxed_bare_face": "each element's outermost atom lies at a depth of 0.0 Å for Ni and 1.2 Å for Fe", "note": "The lattice lengths are the unstrained crystal's, and the bare levels the strained film's.", "bare_work_function_eV": 4.65}, "fit": "3 cells of FeNi₃(110) on 1 of InGaAs₂(112), with [1-11] along [1-10], in 48.6 Å² and 104 atoms; the film is strained by −3.1% and −3.8% in the plane and +3.8% along its normal", "values": {"electron_barrier_eV": -0.02, "hole_barrier_eV": 0.58, "work_of_separation_J_per_m2": 2.88, "shortest_distance_across_A": 2.34, "interface_dipole_eV": 0.19}, "standard_errors": {"electron_barrier_eV": 0.2, "hole_barrier_eV": 0.2, "interface_dipole_eV": 0.2}, "definitions": {"electron_barrier_eV": "The substrate's conduction edge less the Fermi level.", "hole_barrier_eV": "The Fermi level less the substrate's valence edge.", "work_of_separation_J_per_m2": "The energy to part the interface into two relaxed slabs, with the film still strained.", "shortest_distance_across_A": "The shortest distance between an atom of the substrate and one of the film.", "interface_dipole_eV": "How far joining raises the film's levels against the substrate's, from where a common vacuum level puts them.", "standard_errors": "Rough allowances for tied endings, a field in a slab, charge in r²SCAN's bands or a semimetal's gap on the k-mesh. They aren't statistical, and leave out the method's own error."}, "search": ["the learned potential PET-MAD, with D3's dispersion, relaxed 32 placings of 2 pairs of endings, and has a work of separation of 2.99 J/m² for this one", "InGaAs₂ ends, before relaxing and in one cell of its face, in InGaAs₂, InGaAs₂ at 2.2 Å", "FeNi₃ ends, before relaxing and in one cell of its face, in Ni₂, FeNi at 1.2 Å, Ni₂ at 2.5 Å", "InGaAs₂'s indices are on its ordered cell's axes, and its (112) is the (110) face of its parent zincblende", "the potential has no spin, and was given Cr in place of Fe", "in the search, ferromagnetic FeNi₃ kept its bulk's structure throughout"], "other_endings": ["in the same DFT with FeNi₃ ending in FeNi, Ni₂ at 1.2 Å, FeNi at 2.5 Å, which ranks 0.45 J/m² behind: electron barrier 0.02 eV, hole barrier 0.54 eV, dipole −0.33 eV and work of separation 2.43 J/m², with a bare work function of 4.17 eV for FeNi₃ and Ni–Ga nearest across (its joined cell's furthest atom, of Ga, moved 0.77 Å; less sure, for charge in r²SCAN's own bands)"], "bonding": "shortest distance across 2.34 Å (Ni–As, the film's atom first); contacts within 1.17 times their covalent radii and 0.7 Å of both atoms' shortest: Ni–As 18.5 per nm² at 2.34–2.68 Å, Ni–Ga 8.2 per nm² at 2.39–2.53 Å, Ni–In 10.3 per nm² at 2.53–2.80 Å, Fe–As 2.1 per nm² at 2.61 Å, Fe–Ga 2.1 per nm² at 2.65 Å", "structure": {"cell_A": [[5.839, 0.0, 0.0], [0.0, 8.321, 0.0], [0.0, 0.0, 48.0]], "symbols": "As In Ga As As In Ga As As In Ga As As In Ga As As In Ga As As In Ga As As In Ga As As In Ga As As In Ga As As In Ga As As In Ga As Fe Ni Ni Ni Fe Ni Ni Ni Fe Ni Ni Ni Fe Ni Ni Ni Fe Ni Ni Ni Fe Ni Ni Ni Fe Ni Ni Ni Fe Ni Ni Ni Fe Ni Ni Ni Fe Ni Ni Ni Fe Ni Ni Ni Fe Ni Ni Ni Fe Ni Ni Ni Fe Ni Ni Ni Fe Ni Ni Ni", "substrate_atoms": 44, "positions_from_the_learned_potential_A": [[4.31, 1.68, 6.85], [5.43, 3.92, 7.59], [5.42, 8.0, 7.66], [4.08, 6.08, 7.02], [1.47, 7.96, 9.2], [2.94, 1.8, 9.13], [2.93, 5.97, 9.21], [1.48, 3.97, 9.36], [4.37, 5.92, 11.25], [5.82, 8.09, 11.36], [5.82, 3.9, 11.36], [4.33, 1.92, 11.39], [1.46, 3.85, 13.34], [2.92, 6.02, 13.42], [2.92, 1.86, 13.42], [1.46, 8.18, 13.5], [4.38, 1.8, 15.42], [5.84, 3.97, 15.5], [-0.0, 8.13, 15.5], [4.38, 6.13, 15.58], [1.46, 8.08, 17.5], [2.92, 1.92, 17.58], [2.92, 6.08, 17.58], [1.46, 4.09, 17.66], [4.38, 6.03, 19.58], [-0.0, 8.19, 19.66], [5.84, 4.03, 19.66], [4.38, 2.04, 19.74], [1.46, 3.98, 21.66], [2.92, 6.15, 21.74], [2.92, 1.98, 21.74], [1.46, 8.31, 21.82], [4.39, 1.94, 23.75], [0.02, 4.09, 23.82], [5.79, 8.24, 23.76], [4.38, 6.23, 23.93], [1.47, 8.13, 25.69], [2.88, 2.01, 25.87], [2.93, 6.16, 25.91], [1.44, 4.19, 26.02], [3.97, 5.97, 28.22], [0.44, 0.16, 27.99], [0.37, 4.47, 28.23], [4.0, 1.78, 28.34], [2.2, 7.25, 41.15], [4.15, 5.87, 41.15], [4.15, 7.95, 39.86], [2.2, 1.01, 39.86], [0.25, 0.32, 38.57], [2.2, 7.25, 38.57], [2.2, 1.01, 37.29], [4.15, 7.95, 37.29], [2.2, 7.25, 36.0], [0.25, 0.32, 36.0], [4.15, 7.95, 34.72], [2.2, 1.01, 34.72], [0.25, 0.32, 33.43], [2.2, 7.25, 33.43], [2.2, 1.01, 32.14], [4.15, 7.95, 32.14], [2.2, 7.25, 30.86], [0.25, 0.32, 30.86], [4.15, 7.95, 29.57], [2.2, 1.01, 29.57], [4.15, 1.71, 41.15], [0.25, 0.32, 41.15], [0.25, 2.4, 39.86], [4.15, 3.79, 39.86], [2.2, 3.09, 38.57], [4.15, 1.71, 38.57], [4.15, 3.79, 37.29], [0.25, 2.4, 37.29], [4.15, 1.71, 36.0], [2.2, 3.09, 36.0], [0.25, 2.4, 34.72], [4.15, 3.79, 34.72], [2.2, 3.09, 33.43], [4.15, 1.71, 33.43], [4.15, 3.79, 32.14], [0.25, 2.4, 32.14], [4.15, 1.71, 30.86], [2.2, 3.09, 30.86], [0.25, 2.4, 29.57], [4.15, 3.79, 29.57], [0.25, 4.48, 41.15], [2.2, 3.09, 41.15], [2.2, 5.17, 39.86], [0.25, 6.56, 39.86], [4.15, 5.87, 38.57], [0.25, 4.48, 38.57], [0.25, 6.56, 37.29], [2.2, 5.17, 37.29], [0.25, 4.48, 36.0], [4.15, 5.87, 36.0], [2.2, 5.17, 34.72], [0.25, 6.56, 34.72], [4.15, 5.87, 33.43], [0.25, 4.48, 33.43], [0.25, 6.56, 32.14], [2.2, 5.17, 32.14], [0.25, 4.48, 30.86], [4.15, 5.87, 30.86], [2.2, 5.17, 29.57], [0.25, 6.56, 29.57]], "relaxed_positions_A": [[4.31, 1.68, 6.85], [5.43, 3.92, 7.59], [5.42, 8.0, 7.66], [4.08, 6.08, 7.02], [1.47, 7.96, 9.2], [2.94, 1.8, 9.13], [2.93, 5.97, 9.21], [1.48, 3.97, 9.36], [4.37, 5.92, 11.25], [5.82, 8.09, 11.36], [5.82, 3.9, 11.36], [4.33, 1.92, 11.39], [1.46, 3.85, 13.34], [2.92, 6.02, 13.42], [2.92, 1.86, 13.42], [1.46, 8.18, 13.5], [4.38, 1.8, 15.42], [5.84, 3.97, 15.5], [0.0, 8.13, 15.5], [4.38, 6.13, 15.58], [1.46, 8.08, 17.5], [2.92, 1.92, 17.58], [2.92, 6.08, 17.58], [1.46, 4.09, 17.66], [4.38, 6.03, 19.58], [0.0, 8.19, 19.66], [5.84, 4.03, 19.66], [4.38, 2.04, 19.74], [1.46, 3.98, 21.66], [2.92, 6.15, 21.74], [2.92, 1.98, 21.74], [1.46, 8.31, 21.82], [4.38, 1.93, 23.74], [0.02, 4.09, 23.83], [5.8, 8.24, 23.78], [4.38, 6.23, 23.91], [1.46, 8.14, 25.72], [2.91, 2.0, 25.89], [2.95, 6.16, 25.93], [1.46, 4.19, 26.0], [3.94, 5.97, 28.26], [0.51, 0.14, 28.08], [0.44, 4.41, 28.24], [4.02, 1.78, 28.32], [2.2, 7.25, 41.1], [4.14, 5.87, 41.1], [4.14, 7.95, 39.82], [2.2, 1.01, 39.82], [0.25, 0.32, 38.53], [2.2, 7.25, 38.53], [2.2, 1.01, 37.24], [4.14, 7.95, 37.24], [2.2, 7.25, 35.96], [0.25, 0.32, 35.96], [4.14, 7.95, 34.69], [2.19, 1.01, 34.7], [0.24, 0.31, 33.4], [2.19, 7.26, 33.41], [2.19, 1.01, 32.17], [4.13, 7.96, 32.13], [2.17, 7.27, 30.77], [0.25, 0.3, 30.86], [4.14, 7.95, 29.53], [2.24, 1.09, 29.68], [4.14, 1.71, 41.1], [0.25, 0.32, 41.1], [0.25, 2.4, 39.82], [4.14, 3.79, 39.82], [2.2, 3.09, 38.53], [4.14, 1.71, 38.53], [4.14, 3.79, 37.24], [0.25, 2.4, 37.24], [4.14, 1.71, 35.96], [2.2, 3.09, 35.96], [0.25, 2.4, 34.69], [4.14, 3.79, 34.69], [2.2, 3.1, 33.4], [4.14, 1.71, 33.42], [4.14, 3.8, 32.15], [0.26, 2.39, 32.16], [4.16, 1.74, 30.92], [2.2, 3.12, 30.87], [0.23, 2.38, 29.55], [4.15, 3.85, 29.48], [0.25, 4.48, 41.1], [2.2, 3.09, 41.1], [2.2, 5.17, 39.82], [0.25, 6.56, 39.82], [4.14, 5.87, 38.53], [0.25, 4.48, 38.53], [0.25, 6.56, 37.24], [2.2, 5.17, 37.24], [0.25, 4.48, 35.96], [4.14, 5.87, 35.96], [2.2, 5.17, 34.7], [0.25, 6.56, 34.69], [4.14, 5.88, 33.41], [0.25, 4.48, 33.42], [0.25, 6.55, 32.14], [2.19, 5.18, 32.17], [0.24, 4.44, 30.88], [4.12, 5.87, 30.94], [2.2, 5.19, 29.64], [0.15, 6.45, 29.58]], "largest_force_eV_per_A": 0.058}, "notes_on_the_results": {"warnings": ["The Fermi level has reached r²SCAN's own conduction band, whose carriers hold it back, so the barriers are less sure. The edges are read just behind the relaxed atoms.", "A negative barrier's size isn't reliable, since the edges were corrected after the charge had settled, and the k-mesh misses the band's extremum. It means that there is little or no barrier, and that the other is about the gap."]}, "run_times": ["structure search with the learned potential PET-MAD and D3 (104 atoms): 221 s on 16 vCPUs (AMD EPYC).", "r²SCAN+rVV10 potentials and edges of a bulk crystal in our DFT code (4 atoms): 6 s on 16 vCPUs (AMD EPYC).", "HSE06 band edges of a bulk crystal in our DFT code (4 atoms): 7 s on 16 vCPUs (AMD EPYC).", "r²SCAN+rVV10 relaxation of a slab in our DFT code, 5 runs (44 to 104 atoms): 81 to 1,810 s each on 16 vCPUs (Intel Xeon).", "r²SCAN+rVV10 single point of a slab in our DFT code, 2 runs (104 atoms): 326 to 697 s each on 60 vCPUs (AMD EPYC, Intel Xeon).", "r²SCAN+rVV10 single point of a slab in our DFT code, 3 runs (44 to 60 atoms): 178 to 461 s each on 16 vCPUs (Intel Xeon)."]}